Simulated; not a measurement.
{"formula": "La3Ga2Ge3", "space_group": "Cmcm", "property": "plasma frequency and Fermi velocity", "method": {"name": "r²SCAN", "program": "The DFT code and BoltzTraP2 26.3.1", "known_error": "In our tests on 28 metals, its plasma frequencies missed the measured ones by 13% in the median and were mostly too high, most of all in the magnets Fe and FeSn, at 1.7 and 2.6 times the measured."}, "notes": ["BoltzTraP2 interpolated the bands from 255 irreducible k-points. The sums over the Fermi surface are at 300 K, without spin–orbit coupling. The plasma frequency is Drude's, unscreened. All electrons are taken to have one mean free path λ, which isn't calculated. Correlations that make electrons heavier are left out."], "structure": {"cell": {"a": 9.883, "b": 7.981, "c": 9.79}, "sites": [["La", "4c", 0, 0.1558, 0.25], ["La", "8e", 0.2971, 0, 0], ["Ga", "8f", 0, 0.1909, 0.5609], ["Ge", "4c", 0, 0.5531, 0.25], ["Ge", "8g", 0.1921, 0.7873, 0.25]], "relaxed_in": "r²SCAN", "starting_structure": "a guess, made by putting other elements into another crystal's structure, and relaxing or resizing it with learned potentials"}, "values": {"plasma_frequency_eV": 2.87, "rms_fermi_velocity_1e5_m_per_s": 5.0, "resistivity_times_mean_free_path_1e-16_ohm_m2": 30.6, "lowest_plasma_frequency_eV": 2.59, "highest_plasma_frequency_eV": 3.27, "resistivity_times_mean_free_path_along_best_axis_1e-16_ohm_m2": 24.0, "resistivity_times_mean_free_path_along_worst_axis_1e-16_ohm_m2": 37.0}, "ground_state": {"method": "r²SCAN", "program": "dft", "energy_above_hull_meV_per_atom": 12, "magnetic_order": "none"}, "notes_on_the_results": {"notes": ["The plasma frequency is 3.27 eV along c, 2.72 along a and 2.59 along b, with a root mean square of 2.87. On their own k-mesh, these sums have 0.31 states per eV and atom at the Fermi level.", "The resistivity times λ is 24.0 × 10⁻¹⁶ Ω m² along c, 34.0 along a and 37.0 along b, with a harmonic mean of 30.6."]}, "run_times": {"this_property": ["r²SCAN single point with band energies, 5 runs (16 atoms, 144 k-points): from 12 s (bands at 42 k-points) to 72 s (bands at 320 k-points) on 16 vCPUs (AMD EPYC), summing to 3.8 min.", "BoltzTraP2, band interpolation and Boltzmann transport, 3 runs (16 atoms, 6 bands): from 3 s (42 irreducible k-points) to 3 s (255 irreducible k-points) on 4 vCPUs (AMD EPYC), summing to 9 s.", "Together these used 62 vCPU-minutes."]}}